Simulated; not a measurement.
{"formula": "MgPt4Zn8", "space_group": "I4/mmm", "property": "Bader charges", "method": {"name": "r²SCAN, with Bader's analysis of the density", "program": "our DFT code", "known_error": "In our tests on over 100 crystals, our DFT code's and VASP's mean charges of an element differed by 0.01 e in the median, and by about 0.3 e at most, in perchlorates, where our DFT code's match a calculation with all the electrons."}, "notes": ["A Bader charge is not an oxidation state: in a salt it's usually smaller, and in an alloy it also counts how the atoms share the space.", "Our own script averages the atoms' charges, and gives any maximum of the density on a bond between two like atoms of a non-metal or metalloid to those atoms.", "Electrons between the atoms, as in an electride, count as an atom's unless the density has a maximum there.", "The values leave out spin–orbit coupling."], "structure": {"cell": {"a": 8.618, "c": 5.49}, "sites": [["Mg", "2a", 0, 0, 0], ["Pt", "8f", 0.25, 0.25, 0.25], ["Zn", "8i", 0.3317, 0, 0], ["Zn", "8j", 0.2756, 0.5, 0]], "relaxed_in": "r²SCAN", "starting_structure": "a guess, made by putting other elements into a known structure and scaling its cell"}, "values": {"mean_charges_e": {"Mg": 1.61, "Pt": -1.08, "Zn": 0.34}, "mean_basin_volumes_Å3": {"Mg": 7.1, "Pt": 21.4, "Zn": 13.9}}, "ground_state": {"method": "r²SCAN", "program": "our DFT code", "energy_above_hull_meV_per_atom": 86, "magnetic_order": "none"}, "run_times": {"this_property": ["Our DFT code, r²SCAN single point with Bader charges (13 atoms, 500 k-points): 37 s on 4 vCPUs (AMD EPYC)."]}}